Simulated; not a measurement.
{"formula": "MgV3Ru4", "space_group": "P4/mmm", "property": "magnetic ground state among collinear orders", "method": {"name": "r²SCAN", "program": "dft", "known_error": "On metals of V to Ni other than oxides and halides in our tests, it told rightly whether a magnet has a net moment or is an antiferromagnet in 82 of 96, made strong magnets' net moments 14% too large on average, and gave moments to 13 of 22 that have no magnetic order. Its competing phases and elements may have used any of our builds. Put on one zero, their energies agreed within 0.13 meV per atom in nine of ten, but about one magnetic run in fifty ended in another state."}, "notes": ["The moments are spins alone, and a site's is that within a sphere whose radius is about 0.4 of its atom's shortest bond.", "A label such as V1 counts that element's sites, in the structure's order.", "The polarisation is averaged over about 0.1 eV.", "Moments that are too large can reverse the polarisation's sign, as they do in iron.", "In our tests r²SCAN made most magnetic metals' net moments too large, a few by over half. A weak moment can be several times too large, and even a large one may not be real."], "caution": "Some of these results are doubtful; see the notes after them.", "values": {"magnetic_order": "ferromagnetic", "kind_of_order_is_decided_in_this_method": false, "net_moment_μB_per_formula_unit": 0.71, "magnetisation_T": 0.076, "site_moments_μB": {"V1": 0.5, "V2": 0.2, "Ru1": -0.07, "Ru2": -0.06}, "spin_polarisation_at_fermi_level_percent": 22, "list_of_orders": [{"order": "spins opposed in half of the V2–V2 pairs at 6.14 Å", "energy_meV_per_magnetic_atom": -0.2}, {"order": "parallel spins", "energy_meV_per_magnetic_atom": 0}, {"order": "no moments", "energy_meV_per_magnetic_atom": 2.3}]}, "structure": {"cell": {"a": 2.995, "c": 12.28}, "sites": [["Mg", "1a", 0, 0, 0], ["V", "1b", 0, 0, 0.5], ["V", "2g", 0, 0, 0.2498], ["Ru", "2h", 0.5, 0.5, 0.1438], ["Ru", "2h", 0.5, 0.5, 0.3801]], "relaxed_in": "r²SCAN", "starting_structure": "a guess, made by putting other elements into another crystal's structure, and relaxing or resizing it with learned potentials"}, "ground_state": {"method": "r²SCAN", "program": "dft", "energy_above_hull_meV_per_atom": 4}, "notes_on_the_results": {"notes": ["By their coarse meshes of k-points, the list's energies can be several meV off.", "The magnetic order is undecided, since the lowest states are too close to rank with confidence. One of them has opposed spins and no net moment, and the values are for another. DFT often gives a metal weak moments that the real one lacks, so this one's may not be real.", "This is the lowest state found from 14 collinear starts. The list's distances and energies, per magnetic atom, are from rougher runs with fewer k-points, on the structure relaxed from parallel spins. With the two compared states relaxed and with the full k-points, the best other state lies 0.2 meV per magnetic atom higher. The atoms that count as magnetic here are 1/3 of the V."]}}